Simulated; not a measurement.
{"material": "I4/m Nb₄N₅(001) on Fm-3m K₂PtCl₆(100)", "family": "metals on semiconductors and insulators", "design": {"substrate": "K2PtCl6", "film": "Nb4N5", "fit": 1}, "method": "One abrupt interface between two stoichiometric slabs in vacuum, at 0 K, with the film strained to the substrate. Indices are on the axes of each space group's standard setting. Each crystal was relaxed beforehand in r²SCAN+rVV10 in VASP. The learned potential PET-MAD ranked its faces and endings, and with D3 chose the arrangement, and but for magnetic metals and some other magnets set the film's thinning and inner displacements and each slab's far face, which DFT holds as they are. r²SCAN+rVV10 in our DFT code (PAW, 480 eV, dipole correction) relaxed up to 6 Å on each side of the interface, and the same atoms of each slab alone, for up to three pairs of endings. The values are those of the pair with the highest work of separation less the cost of its two cuts, which is the potential's less what the bare slabs gain in DFT. Band edges are those of the unstrained bulk crystals in HSE06, plus any spin–orbit shift from r²SCAN in VASP, lined up by the atoms' potentials in each slab's middle, and followed to the interface along any field there.", "check_against_measurements": {"summary": "The barriers were compared with published measurements on 249 pairs, whatever face was measured and with a pair's two barriers related by its measured gap, and were 0.45 eV off for electrons and 0.53 for holes (root mean square), with the largest misses on wide gaps. Their differences between two substrates under one metal beat predicting none, though for electrons only narrowly without the gaps of over 5 eV, but those between two metals on one substrate didn't: they were 0.44 eV off against 0.38, though 70% of those measured at 0.2 eV or more had the right sign. The works were compared with those of 62 pairs, mostly from liquid drops on ceramics or glass and then raised by 28% (the median by which the solid metals' calculated surface energies exceed their liquids' measured surface tensions), and were 0.76 J/m² too high on average, most of all on nitrides, SiC and diamond, and their differences were worse than predicting none (1.04 against 0.54 J/m²). The dipole is unchecked. Where two metals' barriers were calculated to differ by 0.65 eV or more, the measured difference was typically a third of that, so a ranking of metals is the calculation's, and may not hold in real contacts. The 25 electron barriers that were calculated at 0.6 eV or less, with 1.5 eV or more for holes, were 0.5 eV too low on average. About a fifth of the library was added after this comparison: most of its magnets, ordered alloys and semimetals, every crystal of over 24 atoms, and those with Pr, Nd or a noble gas. Eleven electron barriers with those metals, seven of them Cr's, were then 0.77 eV off, or 0.43 without Cr on BN, which was 2.2 eV too low. Three more were stopped unfinished.", "properties": {"electron barrier": {"bar": "missed, with an error in a change of substrate of 0.63 eV, against a bar of 0.40 and 1.31 for predicting no change", "least_change_taken_as_resolved": "0.65 eV"}, "hole barrier": {"bar": "missed, with an error in a change of substrate of 0.80 eV, against a bar of 0.40 and 1.71 for predicting no change", "least_change_taken_as_resolved": "0.8 eV"}}, "failed": {"a barrier's change between two metals on one substrate": "an error of 0.44 eV, against a bar of 0.40 and 0.38 for predicting no change", "work of separation": "an error in a change of 1.04 J/m², against a bar of 0.45 and 0.54 for predicting no change"}}, "known_limit": "Against measurements of liquid metals on crystals with a gap, this method's works of separation did worse than predicting no change. They are those of ideal, clean faces, and can be many times the measured ones, above all on diamond, SiC and nitrides. Our DFT code often warns that a k-mesh, which is shifted off Γ, lacks the crystal's symmetry. For 107 bulk crystals with that warning, the HSE06 gaps were within 0.1 eV of VASP's. Its effect on the slabs is untested.", "warnings": ["Nothing tests how far the two crystals would react in time, or whether this interface could be grown. Other faces, endings or oxygen contents can give very different values."], "caution": "Some of these results are doubtful; see the notes after them.", "substrate": {"formula": "K2PtCl6", "space_group": "Fm-3m", "lattice_lengths_A": [9.662, 9.662, 9.662], "face": "(100)", "cells_in_the_ending": 1, "outer_planes_before_relaxing": "KCl, PtCl₄ at 2.4 Å (the cut goes through a plane of K₂Cl₂, and leaves it partly filled, with KCl)", "on_the_relaxed_bare_face": "each element's outermost atom lies at a depth of 0.0 Å for Cl, 0.5 Å for K and 2.3 Å for Pt", "hse06_gap_eV": 2.92, "r2scan_rvv10_gap_without_spin_orbit_coupling_eV": 1.95, "spin_orbit_coupling_included": true, "bare_ionisation_energy_eV": 6.54, "bare_electron_affinity_eV": 3.61}, "film": {"formula": "Nb4N5", "space_group": "I4/m", "lattice_lengths_A": [6.866, 6.866, 4.275], "face": "(001)", "cells_in_the_ending": 1, "outer_planes_before_relaxing": "Nb₄N₅, Nb₄N₅ at 2.1 Å", "on_the_relaxed_bare_face": "each element's outermost atom lies at a depth of 0.0 Å for N and 0.4 Å for Nb", "note": "The lattice lengths are the unstrained crystal's, and the bare levels the strained film's.", "bare_work_function_eV": 3.06}, "fit": "1 cell of Nb₄N₅(001) on 1 of K₂PtCl₆(100), with [010] along [011], in 46.7 Å² and 90 atoms; the film is strained by −0.5% and −0.5% in the plane and +0.5% along its normal", "values": {"electron_barrier_eV": 0.49, "hole_barrier_eV": 2.44, "work_of_separation_J_per_m2": 1.08, "shortest_distance_across_A": 2.41, "interface_dipole_eV": -1.04}, "standard_errors": {"electron_barrier_eV": 0.2, "hole_barrier_eV": 0.2, "interface_dipole_eV": 0.2}, "definitions": {"electron_barrier_eV": "The substrate's conduction edge less the Fermi level.", "hole_barrier_eV": "The Fermi level less the substrate's valence edge.", "work_of_separation_J_per_m2": "The energy to part the interface into two relaxed slabs, with the film still strained.", "shortest_distance_across_A": "The shortest distance between an atom of the substrate and one of the film.", "interface_dipole_eV": "How far joining raises the film's levels against the substrate's, from where a common vacuum level puts them.", "standard_errors": "Rough allowances for tied endings, a field in a slab, charge in r²SCAN's bands or a semimetal's gap on the k-mesh. They aren't statistical, and leave out the method's own error."}, "search": ["the learned potential PET-MAD, with D3's dispersion, relaxed 32 placings, and has a work of separation of 1.09 J/m² for this one", "K₂PtCl₆ ends, before relaxing and in one cell of its face, in KCl, PtCl₄ at 2.4 Å (the cut goes through a plane of K₂Cl₂, and leaves it partly filled, with KCl)", "Nb₄N₅ ends, before relaxing and in one cell of its face, in Nb₄N₅, Nb₄N₅ at 2.1 Å"], "other_endings": [], "bonding": "shortest distance across 2.41 Å (Nb–Cl, the film's atom first); contacts within 1.17 times their covalent radii and 0.7 Å of both atoms' shortest: Nb–Cl 6.4 per nm² at 2.41–2.57 Å", "structure": {"cell_A": [[6.832, 0.0, 0.0], [0.0, 6.832, 0.0], [0.0, 0.0, 46.08]], "symbols": "K Cl Pt Cl Cl Cl Cl Cl K K Cl Pt Cl Cl Cl Cl Cl K K Cl Pt Cl Cl Cl Cl Cl K K Cl Pt Cl Cl Cl Cl Cl K Nb Nb Nb Nb N N N N N Nb Nb Nb Nb N N N N N Nb Nb Nb Nb N N N N N Nb Nb Nb Nb N N N N N Nb Nb Nb Nb N N N N N Nb Nb Nb Nb N N N N N", "substrate_atoms": 36, "positions_from_the_learned_potential_A": [[3.36, 6.83, 7.3], [3.39, 3.41, 6.84], [3.42, 3.41, 9.19], [1.75, 5.04, 9.24], [5.08, 1.77, 9.2], [1.77, 1.76, 9.25], [5.06, 5.06, 9.2], [3.44, 3.41, 11.51], [0.0, 3.41, 11.62], [3.42, 6.83, 11.7], [6.83, 6.83, 11.74], [0.0, 0.0, 14.08], [5.19, 1.65, 14.08], [1.65, 5.19, 14.08], [5.19, 5.19, 14.08], [1.65, 1.65, 14.08], [0.0, 0.0, 16.4], [3.42, 6.83, 16.49], [-0.0, 3.42, 16.49], [3.42, 3.42, 16.58], [3.42, 3.42, 18.91], [1.77, 5.06, 18.91], [5.06, 1.77, 18.91], [1.77, 1.77, 18.91], [5.06, 5.06, 18.91], [3.46, 3.49, 21.31], [6.76, 3.27, 21.0], [3.35, 6.78, 20.99], [5.25, 1.07, 23.26], [0.27, 0.35, 24.5], [0.1, 2.41, 25.79], [0.7, 5.31, 23.14], [5.62, 5.71, 25.81], [1.66, 1.6, 23.09], [2.14, 6.54, 25.83], [3.33, 3.7, 24.61], [3.92, 5.99, 38.9], [2.37, 1.9, 38.91], [1.1, 4.72, 38.9], [5.19, 3.17, 38.9], [3.14, 3.95, 39.24], [4.42, 1.21, 39.09], [1.86, 6.68, 39.09], [5.88, 5.22, 39.09], [0.41, 2.67, 39.09], [0.4, 2.47, 36.91], [5.88, 5.42, 36.91], [4.62, 1.21, 36.91], [1.67, 6.68, 36.91], [6.56, 0.53, 36.88], [1.11, 4.59, 36.93], [5.17, 3.3, 36.94], [2.5, 1.91, 36.94], [3.79, 5.98, 36.93], [3.86, 5.89, 34.78], [2.42, 1.99, 34.78], [1.2, 4.66, 34.77], [5.09, 3.23, 34.78], [3.14, 3.94, 34.76], [4.46, 1.17, 34.76], [1.82, 6.72, 34.76], [5.91, 5.26, 34.76], [0.37, 2.63, 34.76], [0.44, 2.48, 32.62], [5.84, 5.41, 32.62], [4.61, 1.25, 32.63], [1.67, 6.64, 32.61], [6.56, 0.53, 32.64], [1.04, 4.58, 32.66], [5.23, 3.31, 32.67], [2.49, 1.85, 32.66], [3.78, 6.05, 32.67], [3.82, 5.86, 30.51], [2.44, 2.0, 30.49], [1.18, 4.64, 30.49], [5.11, 3.27, 30.5], [3.14, 3.93, 30.51], [4.51, 1.18, 30.5], [1.78, 6.71, 30.48], [5.91, 5.32, 30.48], [0.37, 2.59, 30.48], [0.49, 2.51, 28.42], [5.78, 5.35, 28.43], [4.56, 1.3, 28.54], [1.77, 6.57, 28.44], [6.56, 0.53, 28.33], [0.99, 4.61, 28.36], [5.27, 3.26, 28.36], [2.5, 1.8, 28.36], [3.82, 6.09, 28.4]], "relaxed_positions_A": [[3.36, 6.83, 7.3], [3.39, 3.41, 6.84], [3.42, 3.41, 9.19], [1.75, 5.04, 9.24], [5.08, 1.77, 9.2], [1.77, 1.76, 9.25], [5.06, 5.06, 9.2], [3.44, 3.41, 11.51], [0.0, 3.41, 11.62], [3.42, 6.83, 11.7], [6.83, 6.83, 11.74], [0.0, 0.0, 14.08], [5.19, 1.65, 14.08], [1.65, 5.19, 14.08], [5.19, 5.19, 14.08], [1.65, 1.65, 14.08], [0.0, 0.0, 16.4], [3.42, 6.83, 16.49], [0.0, 3.42, 16.49], [3.42, 3.42, 16.58], [3.42, 3.42, 18.91], [1.77, 5.06, 18.91], [5.06, 1.77, 18.91], [1.77, 1.77, 18.91], [5.06, 5.06, 18.91], [3.45, 3.45, 21.23], [6.78, 3.12, 21.27], [3.17, 6.74, 21.27], [5.35, 0.96, 23.2], [0.23, 0.28, 24.58], [-0.29, 2.13, 25.95], [0.78, 5.36, 23.19], [5.29, 5.15, 25.99], [1.94, 1.86, 23.35], [1.92, 6.4, 26.0], [2.7, 3.36, 25.83], [3.54, 5.65, 39.02], [1.99, 1.56, 39.02], [0.72, 4.38, 39.02], [4.81, 2.84, 39.02], [2.77, 3.61, 39.36], [4.04, 0.87, 39.21], [1.49, 6.35, 39.21], [5.51, 4.89, 39.21], [0.03, 2.33, 39.21], [0.02, 2.13, 37.03], [5.51, 5.08, 37.03], [4.24, 0.87, 37.02], [1.29, 6.35, 37.03], [6.18, 0.19, 36.99], [0.73, 4.25, 37.05], [4.8, 2.97, 37.05], [2.12, 1.58, 37.05], [3.41, 5.65, 37.05], [3.48, 5.56, 34.89], [2.05, 1.66, 34.9], [0.82, 4.33, 34.89], [4.71, 2.89, 34.89], [2.77, 3.61, 34.88], [4.08, 0.83, 34.88], [1.45, 6.39, 34.87], [5.54, 4.92, 34.88], [-0.01, 2.3, 34.88], [0.07, 2.14, 32.67], [5.45, 5.08, 32.68], [4.22, 0.92, 32.67], [1.31, 6.3, 32.66], [6.18, 0.19, 32.71], [0.66, 4.25, 32.77], [4.87, 2.98, 32.78], [2.12, 1.52, 32.77], [3.4, 5.7, 32.78], [3.47, 5.49, 30.62], [2.06, 1.69, 30.59], [0.77, 4.32, 30.57], [4.7, 2.92, 30.58], [2.74, 3.6, 30.62], [4.11, 0.83, 30.57], [1.43, 6.38, 30.56], [5.54, 4.96, 30.54], [-0.02, 2.24, 30.56], [0.09, 2.14, 28.49], [5.43, 5.07, 28.4], [4.15, 0.91, 28.6], [1.39, 6.26, 28.51], [6.19, 0.18, 28.38], [0.64, 4.25, 28.45], [4.88, 2.92, 28.5], [2.14, 1.53, 28.45], [3.41, 5.68, 28.5]], "largest_force_eV_per_A": 0.021}, "notes_on_the_results": {"warnings": ["K₂PtCl₆'s bare levels, and so the dipole, are those of its partly filled plane, and may be far from a real surface's. So may the line-up, where the crystals hardly bond.", "The Fermi level has reached r²SCAN's own conduction band, whose carriers hold it back, so the barriers are less sure. The edges are read just behind the relaxed atoms.", "The joined cell has rearranged, moving an atom of K in K₂PtCl₆ by 2.7 Å, and another search could end elsewhere."]}, "run_times": ["structure search with the learned potential PET-MAD and D3 (90 atoms): 287 s on 16 vCPUs (AMD EPYC).", "r²SCAN+rVV10 potentials and edges of a bulk crystal in our DFT code (9 atoms): 11 s on 16 vCPUs (AMD EPYC).", "HSE06 band edges of a bulk crystal in our DFT code (9 atoms): 14 s on 16 vCPUs (AMD EPYC).", "r²SCAN+rVV10 relaxation of a slab in our DFT code, 4 runs (36 to 90 atoms): 95 to 746 s each on 16 vCPUs (Intel Xeon).", "r²SCAN+rVV10 single point of a slab in our DFT code, 3 runs (36 to 90 atoms): 103 to 549 s each on 16 vCPUs (Intel Xeon)."]}